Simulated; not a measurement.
{"series": "Adsorption of InMe3 on NHx-ended nitrides", "what_changes": "the nitride", "about": "These values are gathered from the members' own records, and the series may have further members that aren't given here. A pair of members is compared in the methods that have both. The methods disagree on it if two put it in opposite orders, each by more than any stated margin, and it's otherwise too close to tell if one is within that margin. Signs are counted likewise. A percentage is null where the mean size is within the margin. Agreement between methods doesn't show that they're right.", "quantities": [{"quantity": "adsorption energy, in eV", "methods_and_checks": ["Plane-wave PAW DFT, with one adsorbate in a periodic slab's cell. A learned potential proposed the poses, r²SCAN+rVV10 relaxed the best, and the other functionals took its lowest structure, which they relaxed again on metals and left as it was elsewhere, so another form may be lower in them. Each value is for the lowest structure found in which the adsorbate stays whole, counted from the clean slab and the free adsorbate, and is negative for binding. A member that reacted in every start, or in effect in its lowest structure, is missing. Reactions weren't searched for and no barrier was calculated, so a member with no remark on a lower product may be only metastable too. Members can also differ in their cell, as each one's coverage shows, and unlike surfaces in their slab's thickness and in how fully they're ended."], "members": [{"member": "AlN(0001), with NH₂ on three in four of the top Al atoms and NH₃ on the rest", "note": "1.0 per nm²; In partly bonded to the surface's N at 2.54 Å; its class is unchecked against measurements", "r²SCAN+rVV10": -0.9, "rev-vdW-DF2": -0.69, "RPBE-D3": -0.75, "HSE06-D3": -0.92, "ωB97M-V": -0.92}, {"member": "β-Si₃N₄(0001) with 6.0 NH₂ and 6.0 NH per nm²", "note": "0.7 per nm²; In bonded to the surface's N at 2.37 Å; its class is unchecked against measurements", "r²SCAN+rVV10": -1.08, "rev-vdW-DF2": -0.88, "RPBE-D3": -0.97, "HSE06-D3": -1.15, "ωB97M-V": -1.08}, {"member": "TiN(111), with a full layer of NH in the places of the next N", "note": "1.1 per nm²; In partly bonded to the surface's N at 2.55 Å; its class is unchecked against measurements", "r²SCAN+rVV10": -0.74, "rev-vdW-DF2": -0.56, "vdW-DF2": -0.55}, {"member": "GaN(0001), with NH₂ on three in four of the top Ga atoms and NH₃ on the rest", "note": "1.0 per nm²; In partly bonded to the surface's N at 2.53 Å; its class is unchecked against measurements", "r²SCAN+rVV10": -0.89, "rev-vdW-DF2": -0.67, "RPBE-D3": -0.73, "HSE06-D3": -0.9, "ωB97M-V": -0.89}, {"member": "θ-TaN(0001), with a full layer of NH in the places of the next N", "note": "1.1 per nm²; no bond to the surface; its class is unchecked against measurements", "r²SCAN+rVV10": -0.73, "rev-vdW-DF2": -0.56, "vdW-DF2": -0.58}], "agreement": {"margin": 0.05, "all methods": {"on_each_member's_sign": {"agree": 5, "disagree": 0}, "on_each_pair's_order": {"agree": 8, "disagree": 0, "too_close_to_tell": 2}}, "rev-vdW-DF2 against r²SCAN+rVV10": {"on_each_member's_sign": {"agree": 5, "disagree": 0}, "on_each_pair's_order": {"agree": 8, "disagree": 0, "too_close_to_tell": 2}, "mean_difference": 0.196, "mean_absolute_difference_as_percent_of_the_mean_size": 22.6, "mean_absolute_difference_in_changes_between_members_as_percent_of_their_mean_size": 15.1}, "RPBE-D3 against r²SCAN+rVV10": {"on_each_member's_sign": {"agree": 3, "disagree": 0}, "on_each_pair's_order": {"agree": 2, "disagree": 0, "too_close_to_tell": 1}, "mean_difference": 0.14, "mean_absolute_difference_as_percent_of_the_mean_size": 14.6, "mean_absolute_difference_in_changes_between_members_as_percent_of_their_mean_size": 26.3}, "HSE06-D3 against r²SCAN+rVV10": {"on_each_member's_sign": {"agree": 3, "disagree": 0}, "on_each_pair's_order": {"agree": 2, "disagree": 0, "too_close_to_tell": 1}, "mean_difference": -0.0333, "mean_absolute_difference_as_percent_of_the_mean_size": 3.5, "mean_absolute_difference_in_changes_between_members_as_percent_of_their_mean_size": 31.6}, "ωB97M-V against r²SCAN+rVV10": {"on_each_member's_sign": {"agree": 3, "disagree": 0}, "on_each_pair's_order": {"agree": 2, "disagree": 0, "too_close_to_tell": 1}, "mean_difference": -0.00667, "mean_absolute_difference_as_percent_of_the_mean_size": 0.7, "mean_absolute_difference_in_changes_between_members_as_percent_of_their_mean_size": 10.5}, "vdW-DF2 against r²SCAN+rVV10": {"on_each_member's_sign": {"agree": 2, "disagree": 0}, "on_each_pair's_order": {"agree": 0, "disagree": 0, "too_close_to_tell": 1}, "mean_difference": 0.17, "mean_absolute_difference_as_percent_of_the_mean_size": 23.1, "mean_absolute_difference_in_changes_between_members_as_percent_of_their_mean_size": null}}}]}